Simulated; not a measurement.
{"subject": "Segregation of Si to the (10-11)[1-210] symmetric tilt boundary of Ru (hcp)", "series": ["Guests at the (10-11)[1-210] symmetric tilt boundary of Ru (hcp), in which the guest changes", "Si at the grain boundaries of Ru (hcp), in which the boundary changes", "Si at the (10-11)[1-210] symmetric tilt boundary of hcp metals, in which the host changes"], "method": "Plane-wave PAW r²SCAN, at a cutoff of 450 eV, with no spin–orbit coupling, zero-point energy or entropy. The periodic cell has 140 sites and one guest for every 0.66 nm² of the boundary, 8.3 Å from its images. Its size is fixed, and its second boundary, whose atoms are held, is 14.4 Å away. The learned potential PET-MAD proposed forms at the boundary from 47 starts. r²SCAN relaxed 5 of those forms, mostly the likeliest to be lowest. The perfect crystal, in a cell of 96 sites, was searched likewise. The starts had the guest both on sites and in holes, and an atom that it replaces goes to the perfect crystal. A guest beside a vacancy wasn't tried, and a large one may lie lower there. Relaxations ran to 0.015 eV/Å, looser than the program's default, on 6 k-points with a Gaussian smearing of 0.25 eV. Each energy is a single point on 29 k-points, at a smearing of 0.15 eV, with a search for lower electronic states, extrapolated to no smearing. In those the program solves a few k-points and interpolates to the rest, which isn't its default, and the search's trials take a coarser mesh. The other cells' meshes are about as dense. The other methods are such single points on r²SCAN's lowest structures, scaled to their own volume of Ru: PBEsol (360 eV, lengths × 0.9954) and RPBE (360 eV, lengths × 1.0116). Neighbours are an element's atoms up to 1.25 times as far as its nearest. A segregation energy is a form's energy less that of the guest's lowest form in the perfect crystal, so a negative one means that the boundary binds it. Whether the guest would dissolve or precipitate isn't tested.", "known_errors": "In our tests on 14 cases in metals, twice the area moved the lowest segregation energy by 0.04 eV on average (6% of the mean size, and at most 0.20 eV), and the change in the work of separation by 0.05 eV on average (5% of the mean size, and at most 0.39 eV). Harder searches on other potentials found a form over 0.05 eV lower, in the bulk or at the boundary, in none of 40 random cases, and on the faces in 1 of 40.", "lab_check": "This sort missed its lab check, of segregation energies in metals. Differences between guests' enthalpies in one metal were off by 0.43 eV, or 139% of their measured size. The median of three of our higher-energy boundaries stood for a polycrystal. Ours is the lowest site's energy at 0 K, while a measurement is made hot, and averages over many sites.", "clean_boundary": {"method": "r²SCAN", "crystal": "hcp", "disorientation_deg": 57.59, "energy_J_m2": 0.591, "excess_volume_A": 0.06, "work_of_separation_J_m2": 5.73, "roomiest_hole_radius_A": 1.89, "roomiest_hole_radius_in_the_bulk_A": 1.89, "repeat_in_coincidence_cells": 1, "found_by": "A search of 1,969 trials on interatomic potentials, ranked by the learned PET-MAD, varied the grains' slide, the boundary's number of atoms and its repeat, at the crystal's composition. r²SCAN relaxed the lowest candidates, and this is the lowest of those that ended soundly, or the simplest that ties with it."}, "in_the_perfect_crystal": [{"form": "in place of Ru", "r²SCAN": {"site_without_the_guest": {"neighbours": "12 Ru at a mean 2.67 Å", "Voronoi_volume_A3": 13.5}, "guest_to_neighbours_A": {"Ru": [2.64, 2.64, 2.64, 2.64, 2.64, 2.64, 2.71, 2.71, 2.71, 2.71, 2.71, 2.71]}, "guest_Voronoi_volume_A3": 13.5, "largest_move_of_the_host_A": 0.02, "guest_Bader_charge_e": 0.35}}], "at_the_boundary": [{"form": "in place of Ru, on the plane (the tightest site)", "such_places_per_nm2": 7.6, "r²SCAN": {"site_without_the_guest": {"neighbours": "11 Ru at a mean 2.61 Å", "Voronoi_volume_A3": 13.0}, "guest_to_neighbours_A": {"Ru": [2.5, 2.5, 2.59, 2.6, 2.6, 2.6, 2.6, 2.65, 2.65, 2.7, 2.7]}, "guest_Voronoi_volume_A3": 12.9, "largest_move_of_the_host_A": 0.06, "guest_Bader_charge_e": 0.4, "segregation_energy_eV": -0.84}}, {"form": "in place of Ru, 2.3 Å from the plane", "such_places_per_nm2": 15.21, "r²SCAN": {"site_without_the_guest": {"neighbours": "12 Ru at a mean 2.69 Å", "Voronoi_volume_A3": 13.7}, "guest_to_neighbours_A": {"Ru": [2.49, 2.6, 2.6, 2.6, 2.65, 2.65, 2.71, 2.71, 2.73, 2.73, 2.99, 2.99]}, "guest_Voronoi_volume_A3": 13.8, "largest_move_of_the_host_A": 0.08, "guest_Bader_charge_e": 0.38, "segregation_energy_eV": -0.13}}, {"form": "in place of Ru, 1.9 Å from the plane", "such_places_per_nm2": 15.21, "r²SCAN": {"site_without_the_guest": {"neighbours": "12 Ru at a mean 2.68 Å", "Voronoi_volume_A3": 13.6}, "guest_to_neighbours_A": {"Ru": [2.53, 2.6, 2.6, 2.66, 2.67, 2.67, 2.71, 2.71, 2.75, 2.75, 2.75, 2.75]}, "guest_Voronoi_volume_A3": 13.6, "largest_move_of_the_host_A": 0.07, "guest_Bader_charge_e": 0.35, "segregation_energy_eV": -0.1}}, {"form": "in place of Ru, on the plane (the roomiest site)", "such_places_per_nm2": 7.6, "r²SCAN": {"site_without_the_guest": {"neighbours": "13 Ru at a mean 2.75 Å", "Voronoi_volume_A3": 14.1}, "guest_to_neighbours_A": {"Ru": [2.59, 2.59, 2.61, 2.71, 2.71, 2.73, 2.73, 2.73, 2.73, 2.92, 2.92, 2.92, 2.93]}, "guest_Voronoi_volume_A3": 14.2, "largest_move_of_the_host_A": 0.04, "guest_Bader_charge_e": 0.32, "segregation_energy_eV": 0.21}}], "lowest_form": {"segregation_energy_eV": {"r²SCAN": -0.84, "PBEsol": -0.84, "RPBE": -0.78}, "agreement": "The methods agree on the sign. In r²SCAN, PBEsol and RPBE the boundary binds the guest. They span 0.06 eV, or 7% of the largest."}, "cohesion": {"method": "The cell is parted at the weakest cut that was found for the clean boundary (others may be as weak) by 13 Å of vacuum, with a dipole correction, and relaxed. The change in the work of separation is the guest's energy on the faces less that in its lowest form at the boundary (Rice and Wang's measure), so a positive one strengthens it and a negative one embrittles it. This is ideal brittle parting, with no plasticity, and it matters only as far as the guest gathers there. r²SCAN relaxed 3 of the potential's forms on the faces.", "lab_check": "This sort passed its lab check, of the sign of a guest's effect on cohesion in metals. Most of those measurements are loose, and the size of the change is unchecked.", "with_the_guest_in_its_lowest_form_on_or_just_under_either_face": {"form": "in place of Ru, in the outermost plane of a face", "r²SCAN": {"site_without_the_guest": {"neighbours": "8 Ru at a mean 2.63 Å"}, "guest_to_neighbours_A": {"Ru": [2.55, 2.6, 2.6, 2.6, 2.61, 2.61, 2.67, 2.67]}, "largest_move_of_the_host_A": 0.06, "guest_Bader_charge_e": 0.18, "change_in_work_function_eV": -0.03, "segregation_energy_eV": -1.44}, "change_in_work_of_separation_eV_per_guest": {"r²SCAN": -0.6, "PBEsol": -0.63, "RPBE": -0.53}, "at_this_coverage": {"r²SCAN": {"J_m2": -0.15, "percent_of_the_clean_work": -2.6}}, "agreement": "The methods agree on the sign. In r²SCAN, PBEsol and RPBE it lowers the work of separation of the boundary. They span 0.10 eV, or 16% of the largest."}, "with_the_guest_left_where_that_cut_finds_it": "the same form"}, "structure": {"about": "The lowest form at the boundary, relaxed in r²SCAN, in Å, from the guest outwards. The boundary is normal to z.", "cell": [[6.76, -4.863, 0.0], [6.76, 4.863, 0.0], [0.0, 0.0, 28.861]], "atoms": "Si 0.00 0.00 0.00; Ru 0.00 1.16 2.22; Ru 0.00 1.16 -2.22; Ru 0.00 -2.59 0.00; Ru 1.38 -1.13 1.89; Ru -1.37 -1.13 1.89; Ru 1.38 -1.13 -1.89; Ru -1.37 -1.13 -1.89; Ru -1.31 2.30 0.00; Ru 1.32 2.30 0.00; Ru -2.70 0.06 0.00; Ru 2.70 0.06 0.00; Ru -2.70 -2.55 0.00; Ru 2.70 -2.55 0.00; Ru -2.71 1.15 2.28; Ru -2.71 1.15 -2.28; Ru 2.71 1.15 2.28; Ru 2.71 1.15 -2.28; Ru 0.00 3.72 1.86; Ru 0.00 3.72 -1.86; Ru -1.35 0.03 4.28; Ru 1.35 0.03 4.28; Ru -1.35 0.03 -4.29; Ru 1.35 0.03 -4.29; Ru 0.00 -2.22 3.96; Ru 0.00 -2.22 -3.96; Ru -1.35 -3.71 2.26; Ru -1.35 -3.71 -2.27; Ru 1.35 -3.71 2.26; Ru 1.35 -3.71 -2.27; Ru -4.05 -1.12 -1.89; Ru -4.05 -1.12 1.89; Ru 4.06 -1.12 1.89; Ru 4.06 -1.12 -1.89; Ru -1.35 2.65 3.97; Ru 1.35 2.65 3.97; Ru -1.35 2.65 -3.97; Ru 1.35 2.65 -3.97; Ru -2.69 -2.21 3.96; Ru 2.69 -2.21 3.96; Ru -2.69 -2.21 -3.96; Ru 2.69 -2.21 -3.96; Ru -5.39 0.05 0.00; Ru 5.39 0.05 0.00; Ru -4.06 0.03 4.29; Ru -4.06 0.03 -4.29; Ru 4.06 0.03 4.29; Ru 4.06 0.03 -4.29; Ru 0.00 1.52 6.00; Ru 0.00 1.52 -6.01; Ru 0.00 -1.10 6.36; Ru 0.00 -1.10 -6.36; Ru 0.00 -4.83 4.29; Ru 0.00 -4.83 -4.29; Ru -2.70 1.52 6.01; Ru -2.70 1.52 -6.01; Ru 2.71 1.52 6.01; Ru 2.71 1.52 -6.01; Ru -2.70 -1.10 6.35; Ru -2.70 -1.10 -6.35; Ru 2.71 -1.10 6.35; Ru 2.71 -1.10 -6.35; Ru -1.35 -3.35 6.01; Ru 1.35 -3.35 6.01; Ru -1.35 -3.35 -6.01; Ru 1.35 -3.35 -6.01; Ru -1.35 3.76 6.36; Ru 1.35 3.76 6.36; Ru -1.35 3.76 -6.36; Ru 1.36 3.76 -6.36; Ru -1.35 0.39 8.06; Ru 1.35 0.39 8.06; Ru -1.35 0.39 -8.07; Ru 1.35 0.39 -8.07; Ru -1.35 -2.23 8.41; Ru 1.35 -2.23 8.41; Ru -1.35 -2.23 -8.41; Ru 1.35 -2.23 -8.41; Ru 0.00 2.63 8.41; Ru 0.00 2.63 -8.41; Ru -4.05 0.39 8.06; Ru -4.05 0.39 -8.06; Ru 4.06 0.39 8.06; Ru 4.06 0.39 -8.06; Ru -2.70 2.64 8.41; Ru -2.70 2.64 -8.41; Ru 2.71 2.64 8.41; Ru 2.71 2.64 -8.41; Ru 0.00 -4.47 8.06; Ru 0.00 -4.47 -8.06; Ru 0.00 -0.74 10.13; Ru 0.00 -0.74 -10.13; Ru -2.70 -0.74 10.13; Ru -2.70 -0.74 -10.13; Ru 2.71 -0.74 10.13; Ru 2.71 -0.74 -10.13; Ru -1.35 1.50 10.45; Ru 1.36 1.50 10.45; Ru -1.35 1.51 -10.45; Ru 1.36 1.51 -10.45; Ru 0.00 -3.36 10.45; Ru 0.00 -3.36 -10.45; Ru -4.05 1.51 10.45; Ru -4.05 1.51 -10.45; Ru 4.06 1.50 10.45; Ru 4.06 1.50 -10.45; Ru -5.41 -0.74 10.13; Ru -5.41 -0.74 -10.13; Ru 5.41 -0.74 10.13; Ru 5.41 -0.74 -10.13; Ru -1.35 -1.87 12.15; Ru 1.36 -1.87 12.15; Ru -1.35 -1.87 -12.15; Ru 1.35 -1.87 -12.15; Ru 0.00 3.00 12.15; Ru 0.00 3.00 -12.15; Ru 0.00 0.42 12.55; Ru 0.00 0.42 -12.55; Ru -2.70 0.42 12.55; Ru -2.70 0.42 -12.55; Ru 2.71 0.42 12.55; Ru 2.71 0.42 -12.55; Ru -4.05 -1.87 12.15; Ru -4.05 -1.87 -12.15; Ru 4.06 -1.87 12.15; Ru 4.06 -1.87 -12.15; Ru -5.40 0.42 12.55; Ru -5.40 0.42 -12.55; Ru 5.41 0.42 12.55; Ru 5.41 0.42 -12.55; Ru -1.35 -0.78 14.43; Ru 1.36 -0.78 14.43; Ru -1.35 1.85 14.43; Ru 1.36 1.85 14.43; Ru 0.00 -3.02 14.43; Ru 0.00 4.09 14.43; Ru -4.05 -0.78 14.43; Ru 4.06 -0.78 14.43; Ru -4.05 1.85 14.43; Ru 4.06 1.85 14.43"}, "run_times": ["relaxations with the learned potential PET-MAD, which propose the guest's sites, 3 runs (96 to 140 atoms): 144 to 277 s each on 16 vCPUs (AMD EPYC).", "r²SCAN relaxation, 11 runs (96 to 141 atoms): 79 to 946 s each on 8 vCPUs (AMD EPYC).", "r²SCAN single point, with a search for lower electronic states, in the DFT code, 2 runs (96 atoms): 659 to 755 s each on 8 vCPUs (AMD EPYC).", "PBEsol stresses of the perfect crystal, for its lattice, in the DFT code (2 atoms): 13 s on 16 vCPUs (AMD EPYC).", "PBEsol single point, with a search for lower electronic states, in the DFT code, 2 runs (96 atoms): 295 to 334 s each on 8 vCPUs (AMD EPYC).", "RPBE stresses of the perfect crystal, for its lattice, in the DFT code (2 atoms): 13 s on 16 vCPUs (AMD EPYC).", "RPBE single point, with a search for lower electronic states, in the DFT code, 2 runs (96 atoms): 255 to 441 s each on 8 vCPUs (AMD EPYC).", "r²SCAN single point, with a search for lower electronic states, in the DFT code, 2 runs (140 to 141 atoms): 46 to 96 s each on one H100.", "r²SCAN single point, with a search for lower electronic states, in the DFT code, 6 runs (140 atoms): 45 to 79 s each on one H200.", "PBEsol single point, with a search for lower electronic states, in the DFT code, 4 runs (140 atoms): 20 to 44 s each on one H200.", "RPBE single point, with a search for lower electronic states, in the DFT code, 4 runs (140 atoms): 27 to 95 s each on one H200.", "r²SCAN relaxation, 2 runs (140 atoms): 17 to 22 s each on one H100.", "r²SCAN relaxation, 3 runs (140 to 141 atoms): 14 to 17 s each on one H200."]}